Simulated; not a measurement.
{"formula": "BiGe5Te4", "space_group": "I4/mmm", "property": "Bader charges", "method": {"name": "r²SCAN+rVV10, with Bader's analysis of the density", "program": "our DFT code", "known_error": "In our tests on over 100 crystals, our DFT code's and VASP's mean charges of an element differed by 0.01 e in the median, and by about 0.3 e at most, in perchlorates, where our DFT code's match a calculation with all the electrons."}, "notes": ["Sites are numbered by element in the order of the structure's list, and are given only where an element's atoms differ by 0.05 e or more.", "A Bader charge is not an oxidation state: in a salt it's usually smaller, and in an alloy it also counts how the atoms share the space.", "Our own script averages the atoms' charges, and gives any maximum of the density on a bond between two like atoms of a non-metal or metalloid to those atoms.", "Electrons between the atoms, as in an electride, count as an atom's unless the density has a maximum there.", "The values leave out spin–orbit coupling."], "values": {"mean_charges_e": {"Bi": 0.08, "Ge": 0.3, "Te": -0.4}, "charges_of_unlike_sites_e": {"Ge1": 0.03, "Ge2": 0.41, "Ge3": 0.34}, "mean_basin_volumes_Å3": {"Ge": 20.6, "Bi": 29.8, "Te": 31.9}}, "structure": {"cell": {"a": 4.176, "c": 29.885}, "sites": [["Ge", "2a", 0, 0, 0], ["Ge", "4e", 0, 0, 0.2007], ["Ge", "4e", 0, 0, 0.3997], ["Bi", "2b", 0, 0, 0.5], ["Te", "4e", 0, 0, 0.1007], ["Te", "4e", 0, 0, 0.2995]], "relaxed_in": "r²SCAN+rVV10", "starting_structure": "a guess, made by putting other elements into a known structure and scaling its cell"}, "ground_state": {"method": "r²SCAN+rVV10", "program": "our DFT code", "energy_above_hull_meV_per_atom": 160, "magnetic_order": "none"}, "run_times": {"this_property": ["Our DFT code, r²SCAN+rVV10 single point with Bader charges (10 atoms, 324 k-points): 36 s on 4 vCPUs (AMD EPYC)."]}}